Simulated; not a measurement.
{"series": "Reactions with Si2Cl6 in the gas: silylation, by its Si–SiCl3, at a precursor's I", "what_changes": "the precursor, which may be a fragment of one or the product of its earlier exchanges, and may never have been made", "about": "These values are gathered from the members' own records, and the series may have further members that aren't given here. A pair of members is compared in the methods that have both. The methods disagree on it if two put it in opposite orders, each by more than any stated margin, and it's otherwise too close to tell if one is within that margin. Signs are counted likewise. A percentage is null where the mean size is within the margin. Agreement between methods doesn't show that they're right.", "quantities": [{"quantity": "the reaction's enthalpy at 298 K, in kJ/mol", "methods_and_checks": ["Single points in def2-TZVPD in PySCF, on ωB97X-D3(BJ) structures (or in a few cases ωB97X-V's) that the learned potential OrbMol-v2 proposed, with harmonic thermal terms. Each is one reaction of free molecules in the gas, which was listed by rule, and the pair may react faster in another way. Against measurements on small molecules, ωB97M-V missed three of our five marks. Its reaction enthalpies are off by 7 kJ/mol on average (8%) in 27 cases with no transition metal, which passed, and by 20 (24%) in 14 with one, which missed. Its 16 rates of abstraction are off threefold on average, which passed. Its 12 other rates are off twentyfold, and their changes between like cases by 106%, which missed. The worst are its only two of transition metals: Ti(NMe2)4 with NH3 is ten million times too slow, for no known reason, and Fe(CO)4 with H2, which changes spin, 20,000 times too fast. Its 20 activation energies are off by 7 kJ/mol (42%), which missed. In that order CCSD(T), which lacks that Ti case, is off by 6%, 16%, elevenfold, eightfold and 21%. Four more cases have no calculated rate. Nearly all the rates are of silanes and germanes, and none is of Mo, W, Ru, Rh or Ir, nor of an exchange between centres, a silylation, an addition to an oxo or a transfer of O."], "members": [{"member": "CuI + Si2Cl6 → Cu(SiCl3) + SiCl3I", "ωB97M-V": 20.5, "PW6B95-D3(BJ)": 21.8, "PBE0-D3(BJ)": 24.3, "r²SCAN-D4": 13.2}, {"member": "HfI4 + Si2Cl6 → Hf(SiCl3)I3 + SiCl3I", "note": "Its own record has doubts.", "ωB97M-V": 100.1, "PW6B95-D3(BJ)": 99.9, "PBE0-D3(BJ)": 105.7, "r²SCAN-D4": 110.5}, {"member": "MoI4 + Si2Cl6 → Mo(SiCl3)I3 + SiCl3I (MoI4 as a triplet) (Mo(SiCl3)I3 as a triplet)", "ωB97M-V": 6.0, "PW6B95-D3(BJ)": 17.1, "PBE0-D3(BJ)": 18.5, "r²SCAN-D4": 28.0}, {"member": "MoO2I2 + Si2Cl6 → MoO2(SiCl3)I + SiCl3I", "note": "Its own record has doubts.", "ωB97M-V": 38.9, "PW6B95-D3(BJ)": 48.4, "PBE0-D3(BJ)": 50.3, "r²SCAN-D4": 58.0}, {"member": "NbI5 + Si2Cl6 → Nb(SiCl3)I4 + SiCl3I", "ωB97M-V": 1.8, "PW6B95-D3(BJ)": 10.0, "PBE0-D3(BJ)": 15.2, "r²SCAN-D4": 25.8}, {"member": "SiH2I2 + Si2Cl6 → SiH2ISiCl3 + SiCl3I", "note": "Its own record has doubts.", "ωB97M-V": 2.1, "PW6B95-D3(BJ)": 2.5, "PBE0-D3(BJ)": 3.2, "r²SCAN-D4": 3.9}, {"member": "TaI5 + Si2Cl6 → Ta(SiCl3)I4 + SiCl3I", "note": "Its own record has doubts.", "ωB97M-V": 19.7, "PW6B95-D3(BJ)": 22.0, "PBE0-D3(BJ)": 30.1, "r²SCAN-D4": 38.9}, {"member": "TiI4 + Si2Cl6 → Ti(SiCl3)I3 + SiCl3I", "note": "Its own record has doubts.", "ωB97M-V": 59.2, "PBE0-D3(BJ)": 77.3, "r²SCAN-D4": 92.3}], "agreement": {"margin": 4.0, "all methods": {"on_each_member's_sign": {"agree": 6, "disagree": 0, "too_close_to_tell": 2}, "on_each_pair's_order": {"agree": 22, "disagree": 2, "too_close_to_tell": 4}}, "PBE0-D3(BJ) against ωB97M-V": {"on_each_member's_sign": {"agree": 6, "disagree": 0, "too_close_to_tell": 2}, "on_each_pair's_order": {"agree": 24, "disagree": 0, "too_close_to_tell": 4}, "mean_difference": 9.54, "mean_absolute_difference_as_percent_of_the_mean_size": 30.7, "mean_absolute_difference_in_changes_between_members_as_percent_of_their_mean_size": 17.6}, "r²SCAN-D4 against ωB97M-V": {"on_each_member's_sign": {"agree": 6, "disagree": 0, "too_close_to_tell": 2}, "on_each_pair's_order": {"agree": 22, "disagree": 2, "too_close_to_tell": 4}, "mean_difference": 15.3, "mean_absolute_difference_as_percent_of_the_mean_size": 55.1, "mean_absolute_difference_in_changes_between_members_as_percent_of_their_mean_size": 39.9}, "PW6B95-D3(BJ) against ωB97M-V": {"on_each_member's_sign": {"agree": 5, "disagree": 0, "too_close_to_tell": 2}, "on_each_pair's_order": {"agree": 18, "disagree": 0, "too_close_to_tell": 3}, "mean_difference": 4.66, "mean_absolute_difference_as_percent_of_the_mean_size": 17.5, "mean_absolute_difference_in_changes_between_members_as_percent_of_their_mean_size": 15.4}}}, {"quantity": "the enthalpy of the fastest path's highest saddle over the free reactants at 298 K, in kJ/mol", "methods_and_checks": ["Single points in def2-TZVPD in PySCF, on ωB97X-D3(BJ) structures (or in a few cases ωB97X-V's) that the learned potential OrbMol-v2 proposed, with harmonic thermal terms. Each is one reaction of free molecules in the gas, which was listed by rule, and the pair may react faster in another way. Against measurements on small molecules, ωB97M-V missed three of our five marks. Its reaction enthalpies are off by 7 kJ/mol on average (8%) in 27 cases with no transition metal, which passed, and by 20 (24%) in 14 with one, which missed. Its 16 rates of abstraction are off threefold on average, which passed. Its 12 other rates are off twentyfold, and their changes between like cases by 106%, which missed. The worst are its only two of transition metals: Ti(NMe2)4 with NH3 is ten million times too slow, for no known reason, and Fe(CO)4 with H2, which changes spin, 20,000 times too fast. Its 20 activation energies are off by 7 kJ/mol (42%), which missed. In that order CCSD(T), which lacks that Ti case, is off by 6%, 16%, elevenfold, eightfold and 21%. Four more cases have no calculated rate. Nearly all the rates are of silanes and germanes, and none is of Mo, W, Ru, Rh or Ir, nor of an exchange between centres, a silylation, an addition to an oxo or a transfer of O."], "members": [{"member": "CuI + Si2Cl6 → Cu(SiCl3) + SiCl3I", "ωB97M-V": 20.8, "PW6B95-D3(BJ)": 5.7, "PBE0-D3(BJ)": 4.6, "r²SCAN-D4": -39.2}, {"member": "HfI4 + Si2Cl6 → Hf(SiCl3)I3 + SiCl3I", "note": "Its own record has doubts.", "ωB97M-V": 180.4, "PW6B95-D3(BJ)": 146.3, "PBE0-D3(BJ)": 169.9, "r²SCAN-D4": 202.6}, {"member": "MoO2I2 + Si2Cl6 → MoO2(SiCl3)I + SiCl3I", "note": "Its own record has doubts.", "ωB97M-V": 233.2, "PW6B95-D3(BJ)": 201.8, "PBE0-D3(BJ)": 217.9, "r²SCAN-D4": 235.5}, {"member": "SiH2I2 + Si2Cl6 → SiH2ISiCl3 + SiCl3I", "note": "Its own record has doubts.", "ωB97M-V": 283.2, "PW6B95-D3(BJ)": 265.8, "PBE0-D3(BJ)": 274.0, "r²SCAN-D4": 289.4}, {"member": "TaI5 + Si2Cl6 → Ta(SiCl3)I4 + SiCl3I", "note": "Its own record has doubts.", "ωB97M-V": 176.4, "PW6B95-D3(BJ)": 147.5, "PBE0-D3(BJ)": 163.7, "r²SCAN-D4": 191.3}, {"member": "TiI4 + Si2Cl6 → Ti(SiCl3)I3 + SiCl3I", "note": "Its own record has doubts.", "ωB97M-V": 219.4, "PBE0-D3(BJ)": 200.5, "r²SCAN-D4": 236.6}], "agreement": {"margin": 4.0, "all methods": {"on_each_member's_sign": {"agree": 5, "disagree": 1}, "on_each_pair's_order": {"agree": 13, "disagree": 0, "too_close_to_tell": 2}}, "PBE0-D3(BJ) against ωB97M-V": {"on_each_member's_sign": {"agree": 6, "disagree": 0}, "on_each_pair's_order": {"agree": 14, "disagree": 0, "too_close_to_tell": 1}, "mean_difference": -13.8, "mean_absolute_difference_as_percent_of_the_mean_size": 7.4, "mean_absolute_difference_in_changes_between_members_as_percent_of_their_mean_size": 4.5}, "r²SCAN-D4 against ωB97M-V": {"on_each_member's_sign": {"agree": 5, "disagree": 1}, "on_each_pair's_order": {"agree": 13, "disagree": 0, "too_close_to_tell": 2}, "mean_difference": 0.467, "mean_absolute_difference_as_percent_of_the_mean_size": 11.0, "mean_absolute_difference_in_changes_between_members_as_percent_of_their_mean_size": 30.5}, "PW6B95-D3(BJ) against ωB97M-V": {"on_each_member's_sign": {"agree": 5, "disagree": 0}, "on_each_pair's_order": {"agree": 9, "disagree": 0, "too_close_to_tell": 1}, "mean_difference": -25.4, "mean_absolute_difference_as_percent_of_the_mean_size": 14.2, "mean_absolute_difference_in_changes_between_members_as_percent_of_their_mean_size": 8.9}}}]}